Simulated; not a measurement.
{"formula": "NaDySiO4", "space_group": "Pnma", "property": "effective masses", "method": {"name": "r²SCAN without spin–orbit coupling or phonons, as the bare bands' conductivity masses, averaged over each edge's carriers at 300 K", "program": "Our DFT code and BoltzTraP2 26.3.1"}, "notes": ["A carrier's mass is the harmonic mean over directions.", "The distance to the next band is the least at one k-point, among the states within 0.1 eV of the edge.", "Real 4f levels, which are left out, can lie within the gap, and then take the place of a band edge.", "Values are capped at 50 mₑ. A heavier mass is only rough, and the interpolation's noise can make it far too light.", "Coordinates of k are in the reciprocal axes of the conventional cell.", "The remaining notes are on the crystal's structure and ground state.", "Dy is calculated as trivalent, with its 4f electrons held in the core, so their moment and levels are left out. Its PAW file is pslibrary's, regenerated with an added f projector that was set by agreement with VASP.", "The gap in r²SCAN is usually too narrow, but the 4f levels that are left out, above all Pr's and Tb's, can really lie inside a wide gap, and make the real one narrower still."], "caution": "Some of these results are doubtful; see the notes after them.", "values": {"electron_mass_mₑ": 0.52, "electron_masses_by_direction_mₑ": {"along c": 0.51, "along b": 0.52, "along a": 0.52}, "electron_density_of_states_mass_mₑ": 0.51, "effective_density_of_conduction_states_at_300_K_per_cm3": 9.2e+18, "conduction_bottom_at": "Γ", "distance_to_the_next_conduction_band_eV": 0.92, "hole_mass_mₑ": 3.2, "hole_masses_by_direction_mₑ": {"along b": 1.5, "along c": 3.8, "along a": "over 50"}, "hole_density_of_states_mass_mₑ": 6.7, "effective_density_of_valence_states_at_300_K_per_cm3": 4.4e+20, "valence_top_at": "zone-boundary point k = (0.5, 0, 0.5)", "distance_to_the_next_valence_band_eV": 0.0}, "structure": {"cell": {"a": 11.159, "b": 6.404, "c": 5.125}, "sites": [["Na", "4a", 0, 0, 0], ["Dy", "4c", 0.2197, 0.25, 0.4997], ["Si", "4c", 0.4007, 0.25, 0.0628], ["O", "4c", 0.0375, 0.25, 0.3305], ["O", "4c", 0.3876, 0.25, 0.7498], ["O", "8d", 0.1709, 0.5519, 0.7024]], "relaxed_in": "r²SCAN", "starting_structure": "a guess, made by putting other elements into another crystal's structure, and relaxing or resizing it with learned potentials"}, "ground_state": {"method": "r²SCAN", "program": "our DFT code", "energy_above_hull_meV_per_atom": 0, "magnetic_order_without_4f_moments": "none"}, "notes_on_the_results": {"notes": ["Holes, whose edge lies at the zone-boundary point k = (0.5, 0, 0.5): 1.52 mₑ along b, 3.81 along c and 61 along a, with a harmonic mean of 3.20. Their density-of-states mass, with all bands and valleys, is 6.71 mₑ. Two bands meet at the edge, to within 5 meV.", "The remaining notes are on the crystal's structure and ground state.", "Learned potentials relaxed some other structures of this formula and put them higher, and DFT didn't calculate them, so one may still be lower."], "on_the_method": {"known_error": "We have no test on bands as narrow as its holes', whose masses depend strongly on the functional, and whose real carriers often hop as small polarons."}}, "run_times": {"this_property": ["Our DFT code, r²SCAN single point with band energies, 5 runs (28 atoms, 24 k-points): from 10 s (bands at 36 k-points) to 36 s (bands at 320 k-points) on 16 vCPUs (Intel Xeon), summing to 2.0 min.", "Our DFT code, r²SCAN single point with band energies (28 atoms, 24 k-points, bands at 1 k-point): 19 s on 4 vCPUs (Intel Xeon).", "BoltzTraP2, band interpolation and Boltzmann transport (28 atoms, 9 bands, 446 irreducible k-points): 4 s on 4 vCPUs (AMD EPYC).", "Together these used 33 vCPU-minutes."]}}